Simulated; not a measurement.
{"formula": "P2Se3", "space_group": "P2_1/c", "property": "Bader charges", "method": {"name": "r²SCAN+rVV10, with Bader's analysis of the density", "program": "our DFT code", "known_error": "In our tests on over 100 crystals, our DFT code's and VASP's mean charges of an element differed by 0.01 e in the median, and by about 0.3 e at most, in perchlorates, where our DFT code's match a calculation with all the electrons."}, "notes": ["A Bader charge is not an oxidation state: in a salt it's usually smaller, and in an alloy it also counts how the atoms share the space.", "Our own script averages the atoms' charges, and gives any maximum of the density on a bond between two like atoms of a non-metal or metalloid to those atoms.", "The remaining notes are on the crystal's structure and ground state.", "The gap in r²SCAN+rVV10 is typically 20 to 30% too narrow, by our tests."], "values": {"mean_charges_e": {"P": 0.37, "Se": -0.24}, "mean_basin_volumes_Å3": {"P": 20.3, "Se": 28.6}}, "structure": {"cell": {"a": 4.422, "b": 9.961, "c": 12.255, "beta": 110.57}, "sites": [["P", "4e", 0.0948, 0.1793, 0.4884], ["P", "4e", 0.3672, 0.2015, 0.7689], ["Se", "4e", 0.1653, 0.6272, 0.5941], ["Se", "4e", 0.2782, 0.0997, 0.3477], ["Se", "4e", 0.5197, 0.2065, 0.1239]], "relaxed_in": "r²SCAN+rVV10", "starting_structure": "a guess, made by putting other elements into another crystal's structure, and relaxing or resizing it with learned potentials"}, "ground_state": {"method": "r²SCAN+rVV10", "program": "our DFT code", "energy_above_hull_meV_per_atom": 0, "magnetic_order": "none"}, "notes_on_the_results": {"notes": ["The remaining notes are on the crystal's structure and ground state.", "Only estimates put some other structures of this formula higher, so one may still be lower. They rest on stored DFT results in our DFT code's r²SCAN and our DFT code's r²SCAN+rVV10, shifted by a fit to the scale of our DFT code's r²SCAN+rVV10. Only the shift depends on structures that a learned potential relaxed."]}, "run_times": {"this_property": ["Our DFT code, r²SCAN+rVV10 single point with Bader charges (20 atoms, 84 k-points): 24 s on 16 vCPUs (AMD EPYC)."]}}